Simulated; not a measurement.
{"subject": "Diffusion of F as an interstitial along the (110) twin boundary of NiSi (MnP type)", "series": ["Interstitials diffusing along the (110) twin boundary of NiSi (MnP type), in which the moving element changes", "Diffusion of F as an interstitial along grain boundaries of NiSi (MnP type), in which the boundary changes"], "method": "Plane-wave PAW r²SCAN, at a cutoff of 570 eV, with no spin–orbit coupling, zero-point energy, tunnelling or entropy. The periodic cell has 144 sites and one defect, 8.3 Å from its images. Its size is fixed, as are the atoms at its second boundary, 12.5 Å away. The perfect crystal's cell has 96 sites, and meshes that are about as dense. A learned potential proposed the defect's forms and the hops between them, some of several atoms at once, within about 4.5 Å of the boundary. An optimiser of ours then relaxed on r²SCAN's forces the forms that might be lowest, and the forms and saddles of the lowest routes, aiming at 0.03 eV/Å, on 6 k-points and with a Gaussian smearing of 0.25 eV. Those runs had no spin. Hops in which atoms pass from site to site in a ring round the cell, or that take an antisite about half its width from the rest of the defect, were left out. Each relaxed hop was traced from end to end, in steps that move no atom by more than about 1 Å, so a short one may have no points but its ends and its top. No frequencies were calculated. Each energy is a single point on 36 k-points, with a search for lower electronic states, extrapolated from a smearing of 0.15 eV. There the program solves a few k-points and interpolates to the rest, and the search's trials take a coarser mesh. The other methods are such single points on r²SCAN's deciding structures, on 36 k-points, scaled to their own volume of NiSi: PBEsol (510 eV, lengths × 0.9978) and RPBE (510 eV, lengths × 1.0162). Lengths, charges and moments are r²SCAN's. A route is a chain of hops that carries F on without end, at least partly along the named direction, and its migration barrier is its highest point over that defect's lowest form. Each migration barrier counts from the lowest state in its own cell, so where the boundary binds the mover it can have a higher one than the crystal and still carry more.", "known_errors": "In random cases without a gap, a second search, twice as hard and on another potential, changed the easiest direction's value by 0.03 eV on average (2% of the mean value), and by over 0.1 eV in 4 of 32, and the other direction's by 0.02 eV on average (1% of the mean value), and by over 0.1 eV in 3 of 32. In tests, mostly of metals' grain boundaries, a new search in a cell of about twice the area changed the easiest direction's value by 0.15 eV on average (8% of the mean value), and by over 0.1 eV in 7 of 12, and the other direction's by 0.13 eV on average (6% of the mean value), and by over 0.1 eV in 3 of 11. One ordered boundary or interface at 0 K isn't a real one, which is more disordered and has many routes.", "lab_check": "Too few measurements could be compared to pass or fail our migration barriers in conducting compounds. The mean error of r²SCAN was 1.56 eV for 3 loosely measured activation energies of guests in films of TiN (205% of their size, with all of ours too high). Such measurements disagree widely, and a film may have open gaps between its grains.", "clean_boundary": {"method": "r²SCAN", "crystal": "MnP type", "disorientation_deg": 66.63, "energy_J_m2": 0.647, "excess_volume_A": -0.05, "work_of_separation_J_m2": 3.24, "roomiest_hole_radius_A": 1.94, "roomiest_hole_radius_in_the_bulk_A": 1.93, "repeat_in_coincidence_cells": 1, "found_by": "A search of 999 trials on interatomic potentials, ranked by the learned PET-MAD, varied the grains' slide, the boundary's number of atoms and its repeat, at the crystal's composition. r²SCAN relaxed the lowest candidates, and this is the lowest of those that ended soundly, or the simplest that ties with it."}, "doubts": ["Some of these results are doubtful; see the notes after them."], "in_the_perfect_crystal": [{"defect": "F as an interstitial", "searched": {"PET-MAD": {"starts": 33, "forms": 4, "paths": 173}, "r²SCAN": {"forms": 4, "paths": 2, "further_tops_looked_at": 12}}, "forms": [{"form": "A", "F": {"neighbours_A": {"Si": [1.63], "Ni": [1.98, 2.13]}, "next_atom_beyond_those_A": 2.68, "Voronoi_volume_A3": 11.4, "Bader_charge_e": -0.93}, "atoms_between_sites": ["F", "Si"], "host_atoms_well_off_their_sites": 1, "over_the_lowest_form_eV": {"r²SCAN": 0.0}}, {"form": "B", "F": {"neighbours_A": {"Si": [1.8, 1.8]}, "next_atom_beyond_those_A": 2.52, "Voronoi_volume_A3": 12.0, "Bader_charge_e": -1.0}, "atoms_between_sites": ["F", "Ni"], "host_atoms_well_off_their_sites": 1, "over_the_lowest_form_eV": {"r²SCAN": 0.16}}, {"form": "C", "F": {"neighbours_A": {"Si": [1.68], "Ni": [2.05, 2.1]}, "next_atom_beyond_those_A": 2.68, "Voronoi_volume_A3": 11.5, "Bader_charge_e": -0.92}, "antisites": ["F on Si"], "atoms_between_sites": ["Si"], "host_atoms_well_off_their_sites": 1, "over_the_lowest_form_eV": {"r²SCAN": 0.19}}], "main_hops": [{"hop": 1, "between_forms": ["B", "B"], "atoms_that_move_A": [["F", 0.83]], "F_at_the_top": {"neighbours_A": {"Si": [1.72]}, "next_atom_beyond_those_A": 2.18, "Voronoi_volume_A3": 12.1, "Bader_charge_e": -0.96}, "top_over_its_two_ends_eV": {"r²SCAN": [0.08, 0.08]}, "top_over_the_lowest_form_eV": {"r²SCAN": 0.24}}, {"hop": 2, "between_forms": ["B", "C"], "atoms_that_move_A": [["F", 1.96], ["Ni", 1.77], ["Si", 1.07]], "F_at_the_top": {"neighbours_A": {"Si": [1.77, 1.77]}, "next_atom_beyond_those_A": 2.23, "Voronoi_volume_A3": 10.5, "Bader_charge_e": -1.02}, "top_over_its_two_ends_eV": {"r²SCAN": [0.52, 0.48]}, "top_over_the_lowest_form_eV": {"r²SCAN": 0.68}}], "lowest_route_in_any_direction": {"hops_in_a_repeat": 3, "repeat_A": 3.34, "highest_hop": 2, "migration_barrier_eV": {"r²SCAN": 0.68, "PBEsol": 0.47, "RPBE": 0.6}}}], "at_the_boundary": [{"defect": "F as an interstitial", "searched": {"PET-MAD": {"starts": 124, "forms": 53, "paths": 703}, "r²SCAN": {"forms": 6, "paths": 7, "further_tops_looked_at": 31}}, "forms": [{"form": "A", "F": {"height_A": 1.64, "neighbours_A": {"Si": [1.73, 1.94]}, "next_atom_beyond_those_A": 2.63, "Voronoi_volume_A3": 12.8, "Bader_charge_e": -0.98}, "atoms_between_sites": ["F", "Ni"], "host_atoms_well_off_their_sites": 1, "over_the_lowest_form_eV": {"r²SCAN": 0.0}}, {"form": "B", "F": {"height_A": 1.4, "neighbours_A": {"Si": [1.66], "Ni": [1.94, 2.14]}, "next_atom_beyond_those_A": 2.65, "Voronoi_volume_A3": 11.5, "Bader_charge_e": -0.92}, "atoms_between_sites": ["F", "Si"], "over_the_lowest_form_eV": {"r²SCAN": 0.12}}, {"form": "C", "F": {"height_A": 1.56, "neighbours_A": {"Si": [1.69], "Ni": [1.93, 2.12]}, "next_atom_beyond_those_A": 2.66, "Voronoi_volume_A3": 10.9, "Bader_charge_e": -0.92}, "over_the_lowest_form_eV": {"r²SCAN": 0.22}}, {"form": "D", "F": {"height_A": 0.35, "neighbours_A": {"Si": [1.66]}, "next_atom_beyond_those_A": 2.1, "Voronoi_volume_A3": 11.3, "Bader_charge_e": -0.95}, "antisites": ["F on Si"], "atoms_between_sites": ["Ni", "Si"], "host_atoms_well_off_their_sites": 2, "over_the_lowest_form_eV": {"r²SCAN": 0.32}}], "main_hops": [{"hop": 1, "between_forms": ["B", "C"], "atoms_that_move_A": [["F", 2.1]], "F_at_the_top": {"height_A": 1.83, "neighbours_A": {"Si": [1.91, 2.09], "Ni": [1.99, 2.16]}, "next_atom_beyond_those_A": 2.57, "Voronoi_volume_A3": 10.5, "Bader_charge_e": -0.93}, "top_over_its_two_ends_eV": {"r²SCAN": [0.81, 0.71]}, "top_over_the_lowest_form_eV": {"r²SCAN": 0.93}}, {"hop": 2, "between_forms": ["D", "C"], "atoms_that_move_A": [["F", 1.7], ["Si", 1.45]], "F_at_the_top": {"height_A": 0.96, "neighbours_A": {"Si": [1.61]}, "next_atom_beyond_those_A": 2.08, "Voronoi_volume_A3": 11.4, "Bader_charge_e": -0.96}, "top_over_its_two_ends_eV": {"r²SCAN": [0.75, 0.85]}, "top_over_the_lowest_form_eV": {"r²SCAN": 1.07}}, {"hop": 3, "between_forms": ["D", "B"], "atoms_that_move_A": [["F", 3.01], ["Si", 1.16], ["Ni", 1.09]], "F_at_the_top": {"height_A": 0.48, "neighbours_A": {"Si": [1.77, 1.96], "Ni": [2.03]}, "next_atom_beyond_those_A": 2.43, "Voronoi_volume_A3": 10.3, "Bader_charge_e": -0.98}, "top_over_its_two_ends_eV": {"r²SCAN": [0.84, 1.04]}, "top_over_the_lowest_form_eV": {"r²SCAN": 1.16}}], "lowest_route_along_[001]": {"hops_in_a_repeat": 6, "repeat_A": {"[001]": 5.57, "[1-10]": 6.11}, "highest_hop": 3, "migration_barrier_eV": {"r²SCAN": 1.16, "PBEsol": 1.03, "RPBE": 1.03}}, "lowest_route_along_[1-10]": {"hops_in_a_repeat": 6, "repeat_A": {"[001]": 5.57, "[1-10]": 6.11}, "highest_hop": 3, "migration_barrier_eV": {"r²SCAN": 1.16, "PBEsol": 1.03, "RPBE": 1.03}}}], "result": {"in the perfect crystal": {"migration_barrier_eV": {"r²SCAN": 0.68, "PBEsol": 0.47, "RPBE": 0.6}}, "along [001]": {"migration_barrier_eV": {"r²SCAN": 1.16, "PBEsol": 1.03, "RPBE": 1.03}}, "along [1-10]": {"migration_barrier_eV": {"r²SCAN": 1.16, "PBEsol": 1.03, "RPBE": 1.03}}, "segregation_energy_eV_negative_if_bound": {"r²SCAN": -0.86, "PBEsol": -0.92, "RPBE": -0.85}, "easiest_top_over_the_lowest_state_in_the_perfect_crystal_eV": {"r²SCAN": 0.3, "PBEsol": 0.11, "RPBE": 0.18}, "easiest_direction_less_the_perfect_crystal_eV": {"r²SCAN": 0.48, "PBEsol": 0.56, "RPBE": 0.43}, "agreement": "The methods agree on the sign. In r²SCAN, PBEsol and RPBE the migration barrier is higher along the boundary. They span 0.13 eV, or 23% of the largest.", "with_the_segregation_energy_counted": {"about": "That difference plus the segregation energy is the change in the activation energy of the flux that this defect carries, while it's dilute and in equilibrium with the perfect crystal. A strongly bound one soon fills its sites, and then gains less. Another defect may carry more.", "easiest_direction_less_the_perfect_crystal_eV": {"r²SCAN": -0.38, "PBEsol": -0.36, "RPBE": -0.42}, "agreement": "The methods agree on the sign. In r²SCAN, PBEsol and RPBE that flux has a lower activation energy along the boundary. They span 0.06 eV, or 14% of the largest."}, "log10_rates": {"about": "The common logarithm of (kT/h) exp(−E/kT), per second, with that migration barrier as E. The prefactor is assumed, and entropies and correlation are left out, so it may be off by a few powers of ten. It's for a defect that is already there.", "at_100_C": {"easiest direction": {"r²SCAN": -2.8, "PBEsol": -1.0, "RPBE": -1.0, "spread": 1.8}, "perfect crystal": {"r²SCAN": 3.7, "PBEsol": 6.5, "RPBE": 4.8, "spread": 2.8}}, "at_400_C": {"easiest direction": {"r²SCAN": 4.5, "PBEsol": 5.4, "RPBE": 5.4, "spread": 0.9}, "perfect crystal": {"r²SCAN": 8.1, "PBEsol": 9.6, "RPBE": 8.7, "spread": 1.5}}}}, "structures": {"of": "F as an interstitial, at the boundary, relaxed in r²SCAN", "cell_A": [[5.5689, 6.1081, 0.0], [-5.5689, 6.1081, 0.0], [0.0, 0.0, 25.0817]], "boundary_at_z_A": 12.54, "symbols": "Ni Si Si Ni Ni Si Si Ni Ni Si Si Ni Ni Si Si Ni Ni Si Si Ni Ni Si Si Ni Si Ni Ni Si Si Ni Ni Si Si Ni Ni Si Si Ni Ni Si Si Ni Ni Si Si Ni Ni Si Si Ni Ni Si Si Ni Ni Si Si Ni Ni Si Si Ni Ni Si Si Ni Ni Si Si Ni Ni Si Si Ni Ni Si Si Ni Ni Si Si Ni Ni Si Si Ni Ni Si Si Ni Ni Si Si Ni Ni Si Si Ni Ni Si Si Ni Ni Si Si Ni Ni Si Si Ni Ni Si Si Ni Ni Si Si Ni Ni Si Si Ni Ni Si Si Ni Ni Si Si Ni Ni Si Si Ni Ni Si Si Ni Ni Si Si Ni Ni Si F", "lowest_form_A": [[5.26, 5.53, 0.01], [4.61, 3.31, 0.41], [3.81, 0.9, 0.97], [3.11, 4.83, 1.3], [0.39, 1.62, 1.34], [0.95, 5.47, 1.93], [3.74, 2.42, 23.15], [3.17, 4.68, 23.75], [0.33, 1.78, 23.78], [1.02, 3.96, 24.11], [1.82, 0.26, 24.67], [2.47, 2.48, 25.08], [5.26, 11.64, 0.01], [4.61, 9.42, 0.41], [3.81, 7.01, 0.97], [3.11, 10.94, 1.3], [0.39, 7.73, 1.34], [0.95, 11.58, 1.93], [3.74, 8.52, 23.15], [3.17, 10.78, 23.75], [0.33, 7.89, 23.78], [1.02, 10.06, 24.11], [1.82, 6.37, 24.67], [2.47, 8.59, 25.08], [1.88, 3.09, 2.23], [5.21, 3.78, 2.71], [2.45, 0.81, 2.86], [4.65, 1.56, 3.25], [3.73, 5.2, 3.6], [0.35, 5.96, 4.14], [3.13, 2.98, 4.18], [0.95, 3.71, 4.62], [1.84, 1.3, 5.07], [5.22, 2.03, 5.48], [2.44, 5.16, 5.52], [4.62, 5.89, 6.02], [3.7, 3.43, 6.41], [0.33, 4.18, 6.89], [3.14, 1.18, 6.96], [0.95, 1.94, 7.41], [1.81, 5.6, 7.81], [5.22, 0.19, 8.3], [2.42, 3.34, 8.33], [4.66, 4.2, 8.6], [3.71, 1.56, 9.23], [0.28, 2.36, 9.68], [3.08, 5.58, 9.68], [0.85, 6.16, 10.28], [1.73, 3.82, 10.66], [2.43, 1.48, 11.24], [3.84, 3.44, 10.41], [4.73, 2.17, 11.84], [3.79, 5.66, 12.01], [3.06, 3.57, 12.69], [0.26, 0.65, 12.72], [0.93, 2.81, 13.02], [1.79, 5.18, 13.57], [2.47, 1.26, 13.89], [5.18, 4.48, 13.92], [4.63, 0.63, 14.53], [3.69, 3.0, 14.85], [0.32, 2.32, 15.3], [3.09, 5.29, 15.47], [0.88, 4.55, 15.86], [1.84, 0.93, 16.22], [5.21, 0.16, 16.76], [2.42, 3.15, 16.78], [4.6, 2.43, 17.27], [3.7, 4.86, 17.68], [0.33, 4.14, 18.11], [3.1, 1.01, 18.17], [0.91, 0.3, 18.65], [1.85, 2.74, 19.03], [5.22, 2.02, 19.54], [2.43, 5.01, 19.58], [4.63, 4.28, 20.02], [3.72, 0.6, 20.46], [0.34, 5.99, 20.91], [3.12, 2.86, 20.93], [0.93, 2.11, 21.46], [1.88, 4.58, 21.82], [5.24, 3.84, 22.23], [2.43, 0.7, 22.36], [4.67, 0.03, 22.86], [1.89, 9.2, 2.22], [5.22, 9.88, 2.72], [2.45, 6.92, 2.86], [4.66, 7.67, 3.26], [3.73, 11.31, 3.61], [0.35, 12.07, 4.14], [3.14, 9.08, 4.18], [0.97, 9.81, 4.58], [1.84, 7.4, 5.07], [5.23, 8.14, 5.51], [2.45, 11.27, 5.52], [4.63, 11.99, 6.03], [3.71, 9.55, 6.42], [0.39, 10.29, 6.8], [3.12, 7.29, 6.97], [0.91, 8.03, 7.41], [1.87, 11.68, 7.82], [5.24, 6.37, 8.27], [2.43, 9.45, 8.32], [4.64, 10.18, 8.83], [3.66, 7.73, 9.26], [0.36, 8.4, 9.63], [3.19, 11.58, 9.78], [1.06, 12.46, 10.06], [2.0, 9.67, 10.55], [2.4, 7.51, 11.31], [5.19, 10.47, 11.24], [4.54, 8.25, 11.61], [3.72, 11.99, 12.14], [3.06, 9.75, 12.54], [0.33, 6.58, 12.62], [1.03, 8.85, 13.17], [1.74, 11.32, 13.56], [2.44, 7.35, 13.99], [5.16, 10.59, 13.93], [4.58, 6.72, 14.55], [3.66, 9.14, 14.82], [0.34, 8.44, 15.4], [3.1, 11.42, 15.44], [0.9, 10.68, 15.86], [1.84, 7.02, 16.27], [5.21, 6.28, 16.76], [2.43, 9.26, 16.8], [4.62, 8.54, 17.23], [3.7, 10.97, 17.67], [0.33, 10.24, 18.11], [3.12, 7.12, 18.18], [0.91, 6.4, 18.66], [1.84, 8.84, 19.05], [5.22, 8.13, 19.52], [2.43, 11.11, 19.57], [4.63, 10.39, 20.02], [3.72, 6.71, 20.46], [0.34, 12.1, 20.9], [3.12, 8.97, 20.94], [0.93, 8.22, 21.47], [1.88, 10.69, 21.82], [5.24, 9.95, 22.23], [2.43, 6.81, 22.37], [4.67, 6.14, 22.86], [-4.94, 4.89, 10.9]], "top_of_the_easiest_route_A": [[5.26, 5.53, 0.01], [4.61, 3.31, 0.41], [3.81, 0.9, 0.97], [3.11, 4.83, 1.3], [0.39, 1.62, 1.34], [0.95, 5.47, 1.93], [3.74, 2.42, 23.15], [3.17, 4.68, 23.75], [0.33, 1.78, 23.78], [1.02, 3.96, 24.11], [1.82, 0.26, 24.67], [2.47, 2.48, 25.08], [5.26, 11.64, 0.01], [4.61, 9.42, 0.41], [3.81, 7.01, 0.97], [3.11, 10.94, 1.3], [0.39, 7.73, 1.34], [0.95, 11.58, 1.93], [3.74, 8.52, 23.15], [3.17, 10.78, 23.75], [0.33, 7.89, 23.78], [1.02, 10.06, 24.11], [1.82, 6.37, 24.67], [2.47, 8.59, 25.08], [1.88, 3.08, 2.22], [5.21, 3.76, 2.71], [2.45, 0.79, 2.85], [4.66, 1.53, 3.25], [3.71, 5.17, 3.61], [0.33, 5.92, 4.14], [3.11, 2.94, 4.17], [0.92, 3.66, 4.63], [1.84, 1.23, 5.07], [5.21, 1.96, 5.49], [2.42, 5.09, 5.54], [4.61, 5.81, 6.04], [3.68, 3.36, 6.4], [0.31, 4.08, 6.92], [3.1, 1.1, 6.96], [0.9, 1.82, 7.43], [1.79, 5.51, 7.82], [5.18, 0.13, 8.32], [2.41, 3.25, 8.33], [4.57, 3.96, 8.71], [3.61, 1.49, 9.24], [0.32, 2.29, 9.66], [3.07, 5.44, 9.67], [0.89, 6.09, 10.26], [1.88, 3.71, 10.6], [2.35, 1.43, 11.2], [4.98, 4.4, 10.82], [4.47, 2.15, 11.52], [3.86, 5.86, 12.07], [3.16, 3.7, 12.55], [0.35, 0.68, 12.64], [0.97, 2.93, 12.97], [1.85, 5.34, 13.51], [2.5, 1.46, 13.92], [5.24, 4.67, 14.16], [4.66, 0.77, 14.53], [3.7, 3.18, 14.84], [0.36, 2.49, 15.32], [3.12, 5.47, 15.46], [0.94, 4.72, 15.86], [1.86, 1.08, 16.22], [5.25, 0.3, 16.77], [2.44, 3.28, 16.79], [4.58, 2.55, 17.32], [3.73, 4.97, 17.68], [0.37, 4.23, 18.12], [3.12, 1.09, 18.18], [0.93, 0.37, 18.65], [1.86, 2.81, 19.04], [5.24, 2.08, 19.56], [2.45, 5.08, 19.59], [4.64, 4.33, 20.02], [3.74, 0.65, 20.47], [0.35, 6.03, 20.91], [3.13, 2.9, 20.94], [0.94, 2.14, 21.47], [1.88, 4.61, 21.83], [5.24, 3.86, 22.23], [2.43, 0.72, 22.36], [4.67, 0.04, 22.86], [1.88, 9.19, 2.22], [5.21, 9.87, 2.72], [2.45, 6.9, 2.85], [4.66, 7.64, 3.26], [3.71, 11.28, 3.62], [0.33, 12.02, 4.15], [3.12, 9.05, 4.17], [0.94, 9.76, 4.61], [1.84, 7.35, 5.07], [5.22, 8.06, 5.51], [2.43, 11.19, 5.56], [4.62, 11.92, 6.05], [3.71, 9.47, 6.4], [0.33, 10.2, 6.86], [3.1, 7.2, 6.98], [0.89, 7.94, 7.41], [1.82, 11.62, 7.86], [5.2, 6.23, 8.3], [2.43, 9.36, 8.25], [4.63, 10.12, 8.89], [3.69, 7.66, 9.24], [0.28, 8.35, 9.64], [3.05, 11.46, 9.82], [0.84, 12.24, 10.27], [2.01, 9.59, 10.47], [2.44, 7.48, 11.2], [5.28, 10.47, 11.22], [4.56, 8.29, 11.58], [3.73, 11.97, 12.1], [3.27, 9.82, 12.6], [0.29, 6.69, 12.51], [0.66, 8.74, 13.32], [1.89, 11.5, 13.66], [2.46, 7.54, 13.89], [5.27, 10.73, 13.95], [4.63, 6.9, 14.5], [3.7, 9.29, 14.82], [0.35, 8.61, 15.51], [3.19, 11.58, 15.54], [1.02, 10.83, 15.95], [1.87, 7.16, 16.26], [5.24, 6.4, 16.73], [2.49, 9.37, 16.83], [4.66, 8.64, 17.24], [3.76, 11.07, 17.71], [0.36, 10.32, 18.14], [3.15, 7.22, 18.18], [0.95, 6.49, 18.67], [1.86, 8.91, 19.06], [5.24, 8.19, 19.54], [2.45, 11.18, 19.59], [4.65, 10.44, 20.02], [3.75, 6.76, 20.46], [0.35, 12.13, 20.9], [3.14, 9.01, 20.94], [0.95, 8.25, 21.48], [1.87, 10.72, 21.83], [5.24, 9.97, 22.23], [2.44, 6.82, 22.36], [4.67, 6.14, 22.86], [-4.65, 3.84, 12.06]]}, "notes_on_the_results": {"doubts": ["For F as an interstitial, at the boundary: its route along [001] passes a form with an atom on another element's site, and such routes weren't sought systematically.", "For F as an interstitial, at the boundary: its route along [1-10] passes a form with an atom on another element's site, and such routes weren't sought systematically.", "For F as an interstitial, at the boundary: its lowest form also has Ni of the clean cell over 0.7 Å from any site, as when the guest pushes an atom aside or takes its place. Its routes don't pass that form, so its barriers assume equilibrium between the forms, and leaving it may take more.", "For F as an interstitial, in the perfect crystal: its route in any direction passes a form with an atom on another element's site, and such routes weren't sought systematically.", "For F as an interstitial, in the perfect crystal: its lowest form also has Si of the clean cell over 0.7 Å from any site, as when the guest pushes an atom aside or takes its place. Its routes don't pass that form, so its barriers assume equilibrium between the forms, and leaving it may take more."]}, "run_times": ["search for forms and paths on the learned potential PET-MAD (145 atoms): 7,181 s on 16 vCPUs (AMD EPYC).", "r²SCAN relaxations of forms, paths and saddles in the DFT code, 40 runs (97 to 145 atoms): 126 to 3,654 s each on 8 vCPUs (AMD EPYC, AMD EPYC 9755, Intel Xeon).", "search for forms and paths on the learned potential PET-MAD, 16 runs (97 to 145 atoms): 2 to 1,607 s each on 8 vCPUs (AMD EPYC, Intel Xeon).", "r²SCAN single point, with a search for lower electronic states, in the DFT code, 7 runs (145 atoms): 42 to 58 s each on one H100.", "PBEsol stresses of the perfect crystal, for its lattice, in the DFT code (8 atoms): 54 s on 16 vCPUs (AMD EPYC).", "PBEsol single point, with a search for lower electronic states, in the DFT code, 3 runs (144 to 145 atoms): 29 to 33 s each on one H100.", "RPBE stresses of the perfect crystal, for its lattice, in the DFT code (8 atoms): 49 s on 16 vCPUs (AMD EPYC).", "RPBE single point, with a search for lower electronic states, in the DFT code, 3 runs (144 to 145 atoms): 23 to 58 s each on one H100.", "r²SCAN single point, with a search for lower electronic states, in the DFT code (144 atoms): 740 s on 16 vCPUs (Intel Xeon).", "r²SCAN single point, with a search for lower electronic states, in the DFT code, 6 runs (96 to 97 atoms): 501 to 765 s each on 8 vCPUs (AMD EPYC, Intel Xeon).", "PBEsol single point, with a search for lower electronic states, in the DFT code, 3 runs (96 to 97 atoms): 267 to 351 s each on 8 vCPUs (AMD EPYC, AMD EPYC 9755, Intel Xeon).", "RPBE single point, with a search for lower electronic states, in the DFT code, 3 runs (96 to 97 atoms): 281 to 460 s each on 8 vCPUs (AMD EPYC, AMD EPYC 9755)."]}